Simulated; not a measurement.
{"formula": "Sc4N2Se3", "space_group": "C2/m", "property": "phonon spectrum", "method": {"name": "harmonic phonons by finite displacements in r²SCAN", "program": "The DFT code for the forces and phonopy 4.13 for the interpolation, with our own scripts for the force constants and sums", "known_error": "In our tests of r²SCAN on insulators without moments, the highest optical frequency at Γ, without any longitudinal shift, was typically 1.3% from the measured one (91 crystals) and the entropy at 298 K 1.2% (62), with nine in ten within about 6 and 4%, but one soft polar mode was 30% too low."}, "notes": ["The force constants are from frozen waves at 6 distinct wavevectors, on a superlattice that is at least 7 Å across.", "The LO–TO splitting is from Born charges and ε∞ found by perturbation theory with r²SCAN.", "The optical frequencies at Γ are without the shift of the longitudinal modes.", "On a superlattice under 10 Å across the displacements may be off by 5% or more, since it has few of the long waves on which they rest.", "The sums over the modes are given whether or not the crystal survives to each temperature, and leave out anharmonicity and thermal expansion.", "An instability between the calculated wavevectors could be missed, as could a weak one to a uniform strain.", "The Debye temperature is that of a Debye spectrum with the same mean frequency, and can lie far from the usual one, which rests on the sound waves.", "The dispersion's lines are in the reciprocal axes of the conventional cell, and run from Γ up to the wave that doubles the primitive cell. A point with * is interpolated, which is least sure for the lowest branches, and can make a real mode imaginary. At ζ = 0 the longitudinal modes have their shift for that direction. On a superlattice under 10 Å across, a low mode with * can be off by half or more, as one was in our test of HfVGe.", "Wavevectors q are in the reciprocal axes of the conventional cell.", "The remaining notes are on the crystal's structure and ground state.", "The gap in r²SCAN is typically 20 to 30% too narrow, by our tests."], "values": {"has_imaginary_modes": false, "highest_frequency_cm-1": 776, "optical_frequencies_at_gamma_cm-1": [76, 91, 113, 125, 134, 142, 155, 191, 193, 205, 216, 218, 219, 228, 258, 309, 320, 352, 356, 418, 419, 492, 637, 719], "highest_longitudinal_frequency_at_gamma_cm-1": 776, "frequencies_at_zone_boundary_cm-1": {"q = (0, 0, 1/2)": [49, 65, 69, 75, 81, 93, 140, 146, 155, 158, 168, 192, 208, 215, 218, 228, 236, 256, 280, 350, 355, 357, 410, 415, 497, 720, 763], "q = (1, 0, 1/2)": [57, 62, 84, 86, 102, 112, 113, 140, 149, 154, 170, 175, 204, 214, 225, 230, 231, 249, 319, 320, 352, 376, 418, 421, 550, 647, 734], "q = (1/2, 1/2, 0)": [66, 80, 114, 119, 143, 150, 152, 165, 170, 172, 194, 195, 207, 215, 232, 235, 239, 273, 301, 327, 330, 423, 437, 450, 464, 673, 679], "q = (1/2, 1/2, 1/2)": [68, 78, 110, 135, 137, 149, 150, 169, 170, 174, 179, 205, 210, 222, 223, 234, 237, 277, 284, 322, 343, 425, 436, 459, 461, 669, 680], "q = (1, 0, 0)": [69, 77, 100, 101, 109, 111, 115, 126, 139, 146, 173, 190, 199, 209, 223, 225, 233, 265, 277, 337, 356, 376, 415, 419, 532, 669, 750]}, "dispersion_cm-1": {"(ζ, 0, 0)": {"ζ = 0": [0, 0, 0, 88, 91, 113, 125, 134, 148, 155, 191, 193, 216, 218, 219, 220, 228, 266, 309, 320, 352, 356, 418, 419, 512, 719, 748], "ζ = 1/2*": [52, 58, 78, 85, 98, 107, 127, 129, 139, 151, 183, 190, 208, 212, 221, 232, 234, 254, 289, 335, 354, 368, 413, 416, 526, 697, 747], "ζ = 1": [69, 77, 100, 101, 109, 111, 115, 126, 139, 146, 173, 190, 199, 209, 223, 225, 233, 265, 277, 337, 356, 376, 415, 419, 532, 669, 750]}, "(0, ζ, 0)": {"ζ = 0": [0, 0, 0, 76, 91, 113, 125, 142, 146, 156, 191, 193, 205, 216, 218, 219, 248, 258, 309, 319, 356, 418, 419, 486, 492, 637, 719], "ζ = 1/2*": [68, 78, 117, 120, 147, 149, 149, 165, 168, 174, 194, 198, 204, 223, 224, 235, 237, 269, 296, 328, 335, 427, 434, 449, 470, 674, 675], "ζ = 1": [69, 77, 100, 101, 109, 111, 115, 126, 139, 146, 173, 190, 199, 209, 223, 225, 233, 265, 277, 337, 356, 376, 415, 419, 532, 669, 750]}, "(0, 0, ζ)": {"ζ = 0": [0, 0, 0, 87, 91, 113, 125, 134, 142, 155, 191, 197, 216, 218, 219, 220, 228, 271, 309, 320, 352, 356, 418, 419, 493, 719, 766], "ζ = 1/4*": [27, 38, 55, 85, 100, 100, 109, 141, 155, 158, 183, 193, 214, 216, 218, 225, 228, 269, 287, 340, 354, 356, 415, 417, 495, 720, 764], "ζ = 1/2": [49, 65, 69, 75, 81, 93, 140, 146, 155, 158, 168, 192, 208, 215, 218, 228, 236, 256, 280, 350, 355, 357, 410, 415, 497, 720, 763]}}, "density_of_states": {"bin_width_cm-1": 40, "percent_of_modes": [0, 7, 10, 14, 13, 14, 9, 3, 7, 1, 7, 5, 1, 1, 0, 0, 3, 3, 1, 0]}, "mean_frequency_cm-1": 262, "mean_frequency_by_element_cm-1": {"Sc": 239, "N": 485, "Se": 143}, "debye_temperature_of_the_mean_frequency_K": 502, "widest_gap_cm-1": 76, "branch_groups": [{"branches": 25, "range_cm-1": [0, 559], "kinetic_energy_percent": {"Sc": 47, "Se": 36, "N": 17}}, {"branches": 2, "range_cm-1": [635, 776], "kinetic_energy_percent": {"N": 91}}], "zero_point_energy_meV_per_atom": 48.7, "vibrational_free_energy_meV_per_atom": {"50 K": 48, "100 K": 46, "200 K": 33, "298 K": 10, "600 K": -99, "1000 K": -300}, "vibrational_entropy_J_per_K_mol_atoms": {"50 K": 2.0, "100 K": 7.5, "200 K": 18.0, "298 K": 26.0, "600 K": 41.9, "1000 K": 54.3}, "isochoric_heat_capacity_J_per_K_mol_atoms": {"50 K": 4.6, "100 K": 11.5, "200 K": 18.5, "298 K": 21.3, "600 K": 23.9, "1000 K": 24.5}, "isochoric_specific_heat_at_298_K_J_per_g_K": 0.432, "mean_on_site_force_constant_N_per_m": {"Sc": 180, "N": 215, "Se": 112}, "rms_displacement_along_one_axis_at_298_K_Å": {"Sc": 0.077, "N": 0.078, "Se": 0.091}, "rms_displacement_along_one_axis_at_0_K_Å": {"Sc": 0.044, "N": 0.055, "Se": 0.043}, "rms_displacement_by_axis_at_298_K_Å": {"Sc": {"a": 0.079, "b": 0.074, "c": 0.077}, "N": {"a": 0.086, "b": 0.076, "c": 0.08}, "Se": {"a": 0.081, "b": 0.073, "c": 0.09}}}, "structure": {"cell": {"a": 12.526, "b": 3.687, "c": 9.537, "beta": 128.78}, "sites": [["Sc", "4i", 0.236, 0, 0.3588], ["Sc", "4i", 0.4454, 0, 0.1599], ["N", "4i", 0.3553, 0, 0.6334], ["Se", "2a", 0, 0, 0], ["Se", "4i", 0.1687, 0, 0.7712]], "relaxed_in": "r²SCAN", "starting_structure": "a guess, made by putting other elements into another crystal's structure, and relaxing or resizing it with learned potentials"}, "ground_state": {"method": "r²SCAN", "program": "dft", "energy_above_hull_meV_per_atom": 75, "magnetic_order": "none"}, "notes_on_the_results": {"notes": ["The zone's boundary is listed only where a wave doubles the cell. The softest mode there has 71% of its kinetic energy on Se and 26% on Sc, and moves the atoms mostly along a. Se moves furthest."]}, "run_times": {"this_property": ["r²SCAN single point, 21 runs (9 atoms, 192 k-points): 20 to 42 s each on 4 vCPUs (AMD EPYC), summing to 14 min.", "r²SCAN single point, 60 runs (18 atoms, 96 k-points): 13 to 31 s each on 16 vCPUs, summing to 22 min.", "r²SCAN DFPT permittivity and Born charges with their ground state (9 atoms, 108 k-points, further k-points of its own for the field's response): 39 s on 16 vCPUs (AMD EPYC).", "phonopy, phonon spectrum and thermal properties from given force constants (9 atoms): 3 s on 4 vCPUs (Intel Xeon).", "phonopy, phonon density of states from given force constants (9 atoms): 2 s on 4 vCPUs (Intel Xeon).", "phonopy, phonon dispersion from given force constants (9 atoms): 1 s on 4 vCPUs (Intel Xeon).", "Together these used 7.0 vCPU-hours."]}}